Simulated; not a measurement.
{"material": "P-4m2 AlInP₂(112) [zincblende (110)] on Pm-3m KHgF₃(110)", "family": "junctions of semiconductors and insulators", "design": {"substrate": "KHgF3", "film": "AlInP2", "fit": 1}, "method": "One abrupt interface between two stoichiometric slabs in vacuum, at 0 K, with the film strained to the substrate. Indices are on the axes of each space group's standard setting. Each crystal was relaxed beforehand in r²SCAN+rVV10 in VASP. The learned potential PET-MAD ranked its faces and endings, and with D3 chose the arrangement, and but for magnetic metals and some other magnets set the film's thinning and inner displacements and each slab's far face, which DFT holds as they are. r²SCAN+rVV10 in our DFT code (PAW, 480 eV, dipole correction) relaxed up to 6 Å on each side of the interface, and the same atoms of each slab alone, for up to three pairs of endings. The values are those of the pair with the highest work of separation less the cost of its two cuts, which is the potential's less what the bare slabs gain in DFT. Band edges are those of the unstrained bulk crystals in HSE06, plus any spin–orbit shift from r²SCAN in VASP, lined up by the atoms' potentials in each slab's middle, and followed to the interface along any field there.", "check_against_measurements": {"summary": "The valence offsets were compared with published measurements on 103 pairs, whatever face was measured, and the conduction offsets on 40, many of them derived from measured gaps. They were 0.91 and 0.93 eV off (root mean square). Half of the valence offsets were within 0.38 eV, but 19 missed by over 1 eV, and the worst by 3.9 eV. Sorted afterwards, those with a face that is said to be made neutral by a partly filled plane, or with a warning of a field, did no better than predicting no change, and those with a gap of over 6 eV were about 1.2 eV off. The work and the dipole are unchecked. About a fifth of the library was added after this comparison: most of its magnets, ordered alloys and semimetals, every crystal of over 24 atoms, and those with Pr, Nd or a noble gas.", "properties": {"valence offset": {"bar": "missed, with a mean error in a change of 0.92 eV, against a bar of 0.35 and 1.76 for predicting no change", "least_change_taken_as_resolved": "0.95 eV"}, "conduction offset": {"bar": "missed, with a mean error in a change of 0.70 eV, against a bar of 0.35 and 1.42 for predicting no change", "least_change_taken_as_resolved": "0.95 eV"}}}, "warnings": ["AlInP₂ is a small ordered cell, which stands for a crystal whose mixed atoms are usually disordered. Its gap and band edges may differ from a random one's by a few tenths of an eV.", "Nothing tests how far the two crystals would react in time, or whether this interface could be grown. Other faces, endings or oxygen contents can give very different values."], "caution": "Some of these results are doubtful; see the notes after them.", "substrate": {"formula": "KHgF3", "space_group": "Pm-3m", "lattice_lengths_A": [4.51, 4.51, 4.51], "face": "(110)", "cells_in_the_ending": 1, "outer_planes_before_relaxing": "F, KHgF at 1.6 Å (the cut goes through a plane of F₂, and leaves it partly filled, with F)", "on_the_relaxed_bare_face": "each element's outermost atom lies at a depth of 0.0 Å for F, 0.8 Å for Hg and 1.0 Å for K", "hse06_gap_eV": 2.17, "r2scan_rvv10_gap_without_spin_orbit_coupling_eV": 1.03, "spin_orbit_coupling_included": true, "bare_ionisation_energy_eV": 7.2, "bare_electron_affinity_eV": 5.04}, "film": {"formula": "AlInP2", "space_group": "P-4m2", "lattice_lengths_A": [4.0, 4.0, 5.688], "face": "(112)", "cells_in_the_ending": 1, "outer_planes_before_relaxing": "AlInP₂, AlInP₂ at 2.1 Å", "on_the_relaxed_bare_face": "each element's outermost atom lies at a depth of 0.0 Å for P, 0.7 Å for In and 0.8 Å for Al", "note": "The lattice lengths are the unstrained crystal's, and the bare levels the strained film's.", "hse06_gap_eV": 2.19, "r2scan_rvv10_gap_without_spin_orbit_coupling_eV": 1.84, "spin_orbit_coupling_included": true, "bare_ionisation_energy_eV": 5.73, "bare_electron_affinity_eV": 3.54}, "fit": "2 cells of AlInP₂(112) on 3 of KHgF₃(110), with [11-1] along [1-11], in 86.3 Å² and 177 atoms; the film is strained by −2.3% and −2.6% in the plane and +1.9% along its normal", "values": {"valence_offset_eV": 1.21, "conduction_offset_eV": 1.23, "work_of_separation_J_per_m2": 1.79, "shortest_distance_across_A": 1.64, "interface_dipole_eV": -0.27, "alignment": "staggered (type II), with the lower conduction edge in KHgF₃ and the higher valence edge in AlInP₂"}, "standard_errors": {}, "definitions": {"valence_offset_eV": "The film's valence edge less the substrate's.", "conduction_offset_eV": "The film's conduction edge less the substrate's.", "work_of_separation_J_per_m2": "The energy to part the interface into two relaxed slabs, with the film still strained.", "shortest_distance_across_A": "The shortest distance between an atom of the substrate and one of the film.", "interface_dipole_eV": "How far joining raises the film's levels against the substrate's, from where a common vacuum level puts them."}, "search": ["the learned potential PET-MAD, with D3's dispersion, relaxed 32 placings, and has a work of separation of 1.81 J/m² for this one", "KHgF₃ ends, before relaxing and in one cell of its face, in F, KHgF at 1.6 Å (the cut goes through a plane of F₂, and leaves it partly filled, with F)", "AlInP₂ ends, before relaxing and in one cell of its face, in AlInP₂, AlInP₂ at 2.1 Å", "AlInP₂'s indices are on its ordered cell's axes, and its (112) is the (110) face of its parent zincblende"], "other_endings": [], "bonding": "shortest distance across 1.64 Å (P–F, the film's atom first); contacts within 1.17 times their covalent radii and 0.7 Å of both atoms' shortest: P–F 1.2 per nm² at 1.64 Å, Al–F 2.3 per nm² at 1.69–1.70 Å, In–F 1.2 per nm² at 2.07 Å, P–Hg 2.3 per nm² at 2.38–2.40 Å, In–Hg 1.2 per nm² at 2.60 Å, P–K 1.2 per nm² at 3.19 Å", "structure": {"cell_A": [[4.51, 6.378, 0.0], [-9.02, 6.378, 0.0], [0.0, 0.0, 53.76]], "symbols": "F K Hg F F F K Hg F F F K Hg F F F K Hg F F F K Hg F F F K Hg F F F K Hg F F F K Hg F F F K Hg F F F K Hg F F F K Hg F F F K Hg F F F K Hg F F F K Hg F F F K Hg F F F K Hg F F F K Hg F F F K Hg F F F K Hg F F F K Hg F F F K Hg F F P In Al P P In Al P P In Al P P In Al P P In Al P P In Al P P In Al P P In Al P P In Al P P In Al P P In Al P P In Al P P In Al P P In Al P P In Al P P In Al P P In Al P P In Al P", "substrate_atoms": 105, "positions_from_the_learned_potential_A": [[-2.28, 10.89, 7.34], [-4.53, 5.49, 8.57], [-2.28, 9.13, 8.43], [-4.54, 9.17, 9.13], [-2.28, 7.1, 9.04], [-2.3, 10.78, 10.24], [-4.53, 9.66, 11.7], [-2.27, 6.4, 11.29], [-4.52, 6.52, 11.53], [-2.26, 11.16, 12.95], [-2.26, 7.97, 12.95], [-4.51, 6.38, 14.54], [-2.26, 9.57, 14.54], [-4.51, 9.57, 14.54], [-2.26, 7.97, 16.14], [-2.26, 11.16, 16.14], [-4.51, 9.57, 17.73], [-2.26, 6.38, 17.73], [-4.51, 6.38, 17.73], [-6.77, 4.78, 19.32], [-2.26, 7.97, 19.32], [-4.51, 6.38, 20.92], [-2.26, 9.57, 20.92], [-4.51, 9.57, 20.92], [-2.26, 7.97, 22.51], [-2.26, 11.16, 22.51], [-4.61, 9.5, 24.23], [-2.29, 6.4, 24.12], [-4.51, 5.92, 23.85], [-2.79, 10.71, 25.93], [-2.65, 7.78, 25.91], [-4.52, 5.96, 26.54], [-1.93, 9.62, 27.55], [-4.47, 9.35, 28.45], [-6.51, 5.86, 28.3], [2.23, 4.52, 7.34], [-4.53, 11.86, 8.57], [-6.79, 9.13, 8.43], [-0.03, 2.79, 9.13], [-6.79, 7.1, 9.04], [2.21, 4.4, 10.24], [-0.02, 3.28, 11.7], [-6.78, 6.4, 11.29], [-0.01, 0.14, 11.53], [2.26, 4.78, 12.95], [-6.77, 7.97, 12.95], [0.0, 0.0, 14.54], [-6.77, 9.57, 14.54], [0.0, 3.19, 14.54], [-6.77, 7.97, 16.14], [2.26, 4.78, 16.14], [-0.0, 3.19, 17.73], [-6.77, 6.38, 17.73], [0.0, 0.0, 17.73], [2.26, 4.78, 19.32], [-6.77, 7.97, 19.32], [0.0, 0.0, 20.92], [2.26, 3.19, 20.92], [-0.0, 3.19, 20.92], [-6.77, 7.97, 22.51], [2.26, 4.78, 22.51], [-0.02, 3.54, 23.71], [-6.77, 6.31, 24.1], [-4.5, 12.28, 23.94], [2.37, 4.41, 25.78], [-6.39, 7.64, 25.76], [-8.85, 6.35, 26.55], [1.66, 3.47, 27.52], [0.04, 2.56, 26.09], [-0.09, 5.77, 28.58], [-2.28, 4.52, 7.34], [-0.02, 5.49, 8.57], [-2.28, 2.75, 8.43], [-0.03, 9.17, 9.13], [2.23, 7.1, 9.04], [-2.3, 4.4, 10.24], [-4.53, 3.28, 11.7], [2.24, 6.4, 11.29], [-0.01, 6.52, 11.53], [-2.26, 4.78, 12.95], [2.26, 7.97, 12.95], [-0.0, 6.38, 14.54], [-2.26, 3.19, 14.54], [0.0, 9.57, 14.54], [-2.26, 1.59, 16.14], [-2.26, 4.78, 16.14], [-0.0, 9.57, 17.73], [2.26, 6.38, 17.73], [-0.0, 6.38, 17.73], [-2.26, 4.78, 19.32], [-2.26, 1.59, 19.32], [-0.0, 6.38, 20.92], [-2.26, 3.19, 20.92], [-0.0, 9.57, 20.92], [-2.26, 1.59, 22.51], [-2.26, 4.78, 22.51], [-4.49, 3.2, 23.61], [2.3, 6.33, 24.11], [0.03, 6.49, 23.76], [-1.65, 4.85, 25.67], [2.31, 7.39, 26.02], [-0.15, 7.01, 26.37], [-1.82, 3.09, 27.28], [-4.45, 3.27, 26.19], [-3.69, 6.73, 28.86], [1.52, 2.87, 46.42], [-3.26, 3.71, 45.68], [-5.54, 10.18, 45.65], [3.51, 6.03, 46.22], [0.43, 6.02, 44.13], [0.46, 3.51, 44.17], [2.67, 6.72, 44.12], [-1.88, 2.67, 43.91], [3.82, 6.0, 42.13], [-0.71, 6.69, 41.98], [-2.97, 3.54, 41.98], [1.44, 2.7, 41.95], [-1.81, 2.8, 40.07], [2.7, 6.68, 39.97], [0.42, 3.52, 39.97], [0.35, 5.86, 39.87], [1.57, 2.79, 38.02], [-2.94, 3.49, 37.93], [-0.71, 6.7, 37.93], [3.72, 5.85, 37.83], [0.44, 5.97, 35.98], [0.43, 3.48, 35.89], [2.66, 6.69, 35.88], [-1.92, 2.65, 35.79], [3.78, 5.99, 33.94], [-0.68, 6.68, 33.87], [-2.96, 3.46, 33.82], [1.43, 2.65, 33.69], [-1.88, 2.81, 31.8], [2.77, 6.66, 31.72], [0.36, 3.51, 31.71], [0.4, 5.84, 31.79], [1.61, 2.76, 29.79], [-3.0, 3.38, 29.58], [-0.77, 6.56, 29.92], [3.65, 5.84, 29.56], [-2.99, 6.06, 46.42], [-7.77, 6.9, 45.68], [-1.03, 6.99, 45.65], [-1.0, 9.22, 46.22], [-4.08, 9.21, 44.13], [-4.05, 6.7, 44.17], [-1.84, 9.91, 44.12], [-6.39, 5.86, 43.91], [-0.7, 9.19, 42.13], [-5.22, 9.88, 41.98], [-7.48, 6.73, 41.98], [-3.07, 5.89, 41.95], [-6.32, 5.99, 40.07], [-1.81, 9.87, 39.97], [-4.09, 6.71, 39.97], [-4.16, 9.05, 39.87], [-2.94, 5.98, 38.02], [-7.45, 6.67, 37.93], [-5.22, 9.89, 37.93], [-0.79, 9.04, 37.83], [-4.07, 9.16, 35.98], [-4.08, 6.67, 35.89], [-1.85, 9.88, 35.88], [-6.43, 5.84, 35.79], [-0.69, 9.17, 33.93], [-5.23, 9.88, 33.85], [-7.52, 6.68, 33.86], [-3.01, 5.8, 33.8], [-6.36, 5.93, 31.96], [-1.79, 9.81, 31.75], [-4.17, 6.68, 31.97], [-4.15, 9.0, 31.77], [-3.01, 5.87, 30.09], [-7.56, 6.63, 29.88], [-5.2, 9.93, 29.87], [-0.85, 8.88, 29.58]], "relaxed_positions_A": [[-2.28, 10.89, 7.34], [-4.53, 5.49, 8.57], [-2.28, 9.13, 8.43], [-4.54, 9.17, 9.13], [-2.28, 7.1, 9.04], [-2.3, 10.78, 10.24], [-4.53, 9.66, 11.7], [-2.27, 6.4, 11.29], [-4.52, 6.52, 11.53], [-2.26, 11.16, 12.95], [-2.26, 7.97, 12.95], [-4.51, 6.38, 14.54], [-2.26, 9.57, 14.54], [-4.51, 9.57, 14.54], [-2.26, 7.97, 16.14], [-2.26, 11.16, 16.14], [-4.51, 9.57, 17.73], [-2.26, 6.38, 17.73], [-4.51, 6.38, 17.73], [-6.77, 4.78, 19.32], [-2.26, 7.97, 19.32], [-4.51, 6.38, 20.92], [-2.26, 9.57, 20.92], [-4.51, 9.57, 20.92], [-2.26, 7.97, 22.51], [-2.26, 11.16, 22.51], [-4.63, 9.44, 24.33], [-2.29, 6.4, 24.11], [-4.51, 5.97, 23.8], [-2.74, 10.72, 25.89], [-2.67, 7.8, 25.86], [-4.51, 5.95, 26.55], [-1.93, 9.64, 27.55], [-4.47, 9.38, 28.39], [-6.53, 5.85, 28.27], [2.23, 4.52, 7.34], [-4.53, 11.86, 8.57], [-6.79, 9.13, 8.43], [-0.03, 2.79, 9.13], [-6.79, 7.1, 9.04], [2.21, 4.4, 10.24], [-0.02, 3.28, 11.7], [-6.78, 6.4, 11.29], [-0.01, 0.14, 11.53], [2.26, 4.78, 12.95], [-6.77, 7.97, 12.95], [0.0, 0.0, 14.54], [-6.77, 9.57, 14.54], [0.0, 3.19, 14.54], [-6.77, 7.97, 16.14], [2.26, 4.78, 16.14], [0.0, 3.19, 17.73], [-6.77, 6.38, 17.73], [0.0, 0.0, 17.73], [2.26, 4.78, 19.32], [-6.77, 7.97, 19.32], [0.0, 0.0, 20.92], [2.26, 3.19, 20.92], [0.0, 3.19, 20.92], [-6.77, 7.97, 22.51], [2.26, 4.78, 22.51], [-0.0, 3.59, 23.74], [-6.78, 6.29, 24.1], [-4.49, 12.24, 23.9], [2.22, 4.39, 25.69], [-6.32, 7.63, 25.7], [-8.83, 6.34, 26.55], [1.54, 3.48, 27.5], [0.03, 2.51, 26.01], [-0.08, 5.79, 28.55], [-2.28, 4.52, 7.34], [-0.02, 5.49, 8.57], [-2.28, 2.75, 8.43], [-0.03, 9.17, 9.13], [2.23, 7.1, 9.04], [-2.3, 4.4, 10.24], [-4.53, 3.28, 11.7], [2.24, 6.4, 11.29], [-0.01, 6.52, 11.53], [-2.26, 4.78, 12.95], [2.26, 7.97, 12.95], [0.0, 6.38, 14.54], [-2.26, 3.19, 14.54], [0.0, 9.57, 14.54], [-2.26, 1.59, 16.14], [-2.26, 4.78, 16.14], [0.0, 9.57, 17.73], [2.26, 6.38, 17.73], [0.0, 6.38, 17.73], [-2.26, 4.78, 19.32], [-2.26, 1.59, 19.32], [0.0, 6.38, 20.92], [-2.26, 3.19, 20.92], [0.0, 9.57, 20.92], [-2.26, 1.59, 22.51], [-2.26, 4.78, 22.51], [-4.5, 3.22, 23.63], [2.3, 6.31, 24.1], [0.02, 6.53, 23.71], [-1.61, 4.88, 25.62], [2.3, 7.36, 25.98], [-0.14, 7.05, 26.37], [-1.82, 3.08, 27.24], [-4.43, 3.3, 26.17], [-3.69, 6.79, 28.84], [1.52, 2.88, 46.42], [-3.26, 3.73, 45.69], [-5.54, 10.2, 45.66], [3.5, 6.04, 46.22], [0.43, 6.03, 44.13], [0.46, 3.53, 44.17], [2.67, 6.73, 44.12], [-1.89, 2.69, 43.91], [3.81, 6.01, 42.13], [-0.71, 6.71, 41.98], [-2.97, 3.55, 41.98], [1.44, 2.71, 41.95], [-1.81, 2.81, 40.07], [2.7, 6.7, 39.98], [0.42, 3.53, 39.97], [0.35, 5.87, 39.88], [1.57, 2.8, 38.03], [-2.95, 3.5, 37.93], [-0.71, 6.71, 37.93], [3.72, 5.86, 37.83], [0.43, 5.98, 35.98], [0.43, 3.49, 35.89], [2.66, 6.7, 35.88], [-1.92, 2.67, 35.79], [3.78, 6.01, 33.93], [-0.68, 6.7, 33.87], [-2.96, 3.47, 33.81], [1.43, 2.66, 33.69], [-1.88, 2.83, 31.78], [2.78, 6.68, 31.69], [0.37, 3.53, 31.71], [0.4, 5.86, 31.79], [1.62, 2.79, 29.78], [-3.0, 3.42, 29.54], [-0.74, 6.57, 29.9], [3.63, 5.87, 29.51], [-2.99, 6.07, 46.42], [-7.78, 6.92, 45.69], [-1.03, 7.01, 45.66], [-1.01, 9.23, 46.22], [-4.08, 9.22, 44.13], [-4.05, 6.72, 44.17], [-1.84, 9.92, 44.12], [-6.4, 5.88, 43.91], [-0.7, 9.2, 42.13], [-5.22, 9.89, 41.98], [-7.49, 6.74, 41.98], [-3.07, 5.9, 41.95], [-6.32, 6.0, 40.07], [-1.81, 9.89, 39.98], [-4.09, 6.72, 39.97], [-4.16, 9.06, 39.88], [-2.94, 5.99, 38.03], [-7.46, 6.69, 37.93], [-5.22, 9.9, 37.93], [-0.79, 9.05, 37.83], [-4.08, 9.17, 35.98], [-4.08, 6.68, 35.89], [-1.85, 9.89, 35.88], [-6.43, 5.85, 35.79], [-0.69, 9.18, 33.92], [-5.23, 9.9, 33.85], [-7.52, 6.69, 33.86], [-3.01, 5.82, 33.8], [-6.36, 5.94, 31.94], [-1.81, 9.82, 31.75], [-4.17, 6.7, 31.96], [-4.16, 9.02, 31.74], [-3.0, 5.93, 30.06], [-7.58, 6.65, 29.86], [-5.18, 9.96, 29.82], [-0.85, 8.9, 29.57]], "largest_force_eV_per_A": 0.04}, "notes_on_the_results": {"warnings": ["KHgF₃'s bare levels, and so the dipole, are those of its partly filled plane, and may be far from a real surface's. So may the line-up, where the crystals hardly bond.", "The joined cell has rearranged, moving an atom of F in KHgF₃ by 2.6 Å, and another search could end elsewhere.", "The crystals have begun to react or mix, and the values include that. These atoms have lost at least half of their shortest bonds to their own crystal, and are bonded to the other: 2 F of KHgF₃ (from Hg to Al), 1 Hg of KHgF₃ (from F to P) and 1 F of KHgF₃ (from Hg to P).", "Alone, the slab of KHgF₃ has rearranged, moving an atom of F by 1.3 Å. Its bare levels are that slab's, and the work is measured against it.", "In the joined cell, through much of the slab of KHgF₃, some distances between neighbours have changed by about 0.5 Å beyond any strain, so it may no longer have the structure that is named."]}, "run_times": ["structure search with the learned potential PET-MAD and D3 (177 atoms): 699 s on 16 vCPUs (AMD EPYC).", "r²SCAN+rVV10 potentials and edges of a bulk crystal in our DFT code, 2 runs (4 to 5 atoms): 4 to 5 s each on 16 vCPUs (AMD EPYC).", "HSE06 band edges of a bulk crystal in our DFT code, 2 runs (4 to 5 atoms): 7 to 11 s each on 16 vCPUs (AMD EPYC, Intel Xeon).", "r²SCAN+rVV10 relaxation of a slab in our DFT code, 3 runs (72 to 177 atoms): 42 to 325 s each on 16 vCPUs (AMD EPYC).", "r²SCAN+rVV10 single point of a slab in our DFT code, 3 runs (72 to 177 atoms): 25 to 238 s each on 16 vCPUs (AMD EPYC, Intel Xeon)."]}